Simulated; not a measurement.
{"series": "Pairs of an interstitial N with a defect between the sites in silicon, at the charge 0", "what_changes": "the partner", "about": "These values are gathered from the members' own records, and the series may have further members that aren't given here. A pair of members is compared in the methods that have both. The methods disagree on it if two put it in opposite orders, each by more than any stated margin, and it's otherwise too close to tell if one is within that margin. Signs are counted likewise. A percentage is null where the mean size is within the margin. Agreement between methods doesn't show that they're right.", "quantities": [{"quantity": "the relaxation volume, in Å³", "methods_and_checks": ["Plane-wave PAW DFT, from supercells' stresses, with each method on its own lattice. Against measurements, and as a share of their mean size, HSE06 missed the volumes of 12 dopants in Si, Ge, GaAs and diamond by 20% on average, the pressure shifts of 16 levels in Si, Ge, GaAs and InP by 19%, and the traceless dipoles of 6 defects in Si and diamond by 26%, with every clear sign right. Most of those levels' shifts are largely the band's own. No other host was checked, and so no oxide or nitride."], "members": [{"member": "an interstitial C", "HSE06": 16.8, "DD-r²SCAN": 16.7, "r²SCAN": 16.7}, {"member": "an interstitial H", "HSE06": 13.8, "DD-r²SCAN": 13.9, "r²SCAN": 14.0}, {"member": "an interstitial N", "HSE06": 13.5, "DD-r²SCAN": 13.4, "r²SCAN": 13.4}], "agreement": {"margin": 0.7, "all methods": {"on_each_member's_sign": {"agree": 3, "disagree": 0}, "on_each_pair's_order": {"agree": 2, "disagree": 0, "too_close_to_tell": 1}}, "DD-r²SCAN against HSE06": {"on_each_member's_sign": {"agree": 3, "disagree": 0}, "on_each_pair's_order": {"agree": 2, "disagree": 0, "too_close_to_tell": 1}, "mean_difference": -0.0333, "mean_absolute_difference_as_percent_of_the_mean_size": 0.7, "mean_absolute_difference_in_changes_between_members_as_percent_of_their_mean_size": 6.1}, "r²SCAN against HSE06": {"on_each_member's_sign": {"agree": 3, "disagree": 0}, "on_each_pair's_order": {"agree": 2, "disagree": 0, "too_close_to_tell": 1}, "mean_difference": 0.0, "mean_absolute_difference_as_percent_of_the_mean_size": 0.9, "mean_absolute_difference_in_changes_between_members_as_percent_of_their_mean_size": 9.1}}}]}